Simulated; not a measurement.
{"material": "P4₂/mnm MoO₂(100) on R-3 La₄Ti₃O₁₂(0001)", "family": "metals on semiconductors and insulators", "design": {"substrate": "La4Ti3O12", "film": "MoO2 P4_2/mnm", "fit": 1}, "method": "One abrupt interface between two stoichiometric slabs in vacuum, at 0 K, with the film strained to the substrate. Indices are on the axes of each space group's standard setting. Each crystal was relaxed beforehand in r²SCAN+rVV10 in VASP. The learned potential PET-MAD ranked its faces and endings, and with D3 chose the arrangement, and but for magnetic metals and some other magnets set the film's thinning and inner displacements and each slab's far face, which DFT holds as they are. r²SCAN+rVV10 in our DFT code (PAW, 480 eV, dipole correction) relaxed up to 6 Å on each side of the interface, and the same atoms of each slab alone, for up to three pairs of endings. The values are those of the pair with the highest work of separation less the cost of its two cuts, which is the potential's less what the bare slabs gain in DFT. Band edges are those of the unstrained bulk crystals in HSE06, plus any spin–orbit shift from r²SCAN in VASP, lined up by the atoms' potentials in each slab's middle, and followed to the interface along any field there.", "check_against_measurements": {"summary": "The barriers were compared with published measurements on 249 pairs, whatever face was measured and with a pair's two barriers related by its measured gap, and were 0.45 eV off for electrons and 0.53 for holes (root mean square), with the largest misses on wide gaps. Their differences between two substrates under one metal beat predicting none, though for electrons only narrowly without the gaps of over 5 eV, but those between two metals on one substrate didn't: they were 0.44 eV off against 0.38, though 70% of those measured at 0.2 eV or more had the right sign. The works were compared with those of 62 pairs, mostly from liquid drops on ceramics or glass and then raised by 28% (the median by which the solid metals' calculated surface energies exceed their liquids' measured surface tensions), and were 0.76 J/m² too high on average, most of all on nitrides, SiC and diamond, and their differences were worse than predicting none (1.04 against 0.54 J/m²). The dipole is unchecked. Where two metals' barriers were calculated to differ by 0.65 eV or more, the measured difference was typically a third of that, so a ranking of metals is the calculation's, and may not hold in real contacts. The 25 electron barriers that were calculated at 0.6 eV or less, with 1.5 eV or more for holes, were 0.5 eV too low on average. About a fifth of the library was added after this comparison: most of its magnets, ordered alloys and semimetals, every crystal of over 24 atoms, and those with Pr, Nd or a noble gas. Eleven electron barriers with those metals, seven of them Cr's, were then 0.77 eV off, or 0.43 without Cr on BN, which was 2.2 eV too low. Three more were stopped unfinished.", "properties": {"electron barrier": {"bar": "missed, with an error in a change of substrate of 0.63 eV, against a bar of 0.40 and 1.31 for predicting no change", "least_change_taken_as_resolved": "0.65 eV"}, "hole barrier": {"bar": "missed, with an error in a change of substrate of 0.80 eV, against a bar of 0.40 and 1.71 for predicting no change", "least_change_taken_as_resolved": "0.8 eV"}}, "failed": {"a barrier's change between two metals on one substrate": "an error of 0.44 eV, against a bar of 0.40 and 0.38 for predicting no change", "work of separation": "an error in a change of 1.04 J/m², against a bar of 0.45 and 0.54 for predicting no change"}}, "known_limit": "Against measurements of liquid metals on crystals with a gap, this method's works of separation did worse than predicting no change. They are those of ideal, clean faces, and can be many times the measured ones, above all on diamond, SiC and nitrides. Our DFT code often warns that a k-mesh, which is shifted off Γ, lacks the crystal's symmetry. For 107 bulk crystals with that warning, the HSE06 gaps were within 0.1 eV of VASP's. Its effect on the slabs is untested.", "warnings": ["MoO₂ is taken to have no magnetic order, and so has no spin here, whether or not r²SCAN would give it a moment.", "Nothing tests how far the two crystals would react in time, or whether this interface could be grown. Other faces, endings or oxygen contents can give very different values."], "substrate": {"formula": "La4Ti3O12", "space_group": "R-3", "lattice_lengths_A": [5.55, 5.55, 26.082], "face": "(0001)", "cells_in_the_ending": 1, "outer_planes_before_relaxing": "La, O₃ at 0.3 Å, Ti at 1.1 Å, LaO₃ at 2.4 Å", "on_the_relaxed_bare_face": "each element's outermost atom lies at a depth of 0.0 Å for La, 0.0 Å for O and 0.8 Å for Ti", "hse06_gap_eV": 4.5, "r2scan_rvv10_gap_without_spin_orbit_coupling_eV": 3.38, "spin_orbit_coupling_included": true, "bare_ionisation_energy_eV": 6.14, "bare_electron_affinity_eV": 1.64}, "film": {"formula": "MoO2", "space_group": "P4_2/mnm", "lattice_lengths_A": [4.912, 4.912, 2.706], "face": "(100)", "cells_in_the_ending": 1, "outer_planes_before_relaxing": "O, Mo at 1.1 Å, O at 2.1 Å, O at 2.5 Å", "on_the_relaxed_bare_face": "each element's outermost atom lies at a depth of 0.0 Å for O and 1.3 Å for Mo", "note": "The lattice lengths are the unstrained crystal's, and the bare levels the strained film's.", "bare_work_function_eV": 6.17}, "fit": "2 cells of MoO₂(100) on 1 of La₄Ti₃O₁₂(0001), with [01-1] along [1-210], in 26.7 Å² and 87 atoms; the film is strained by +2.5% and −2.2% in the plane and −0.1% along its normal", "values": {"electron_barrier_eV": 3.74, "hole_barrier_eV": 0.76, "work_of_separation_J_per_m2": 0.57, "shortest_distance_across_A": 2.64, "interface_dipole_eV": 0.79}, "standard_errors": {}, "definitions": {"electron_barrier_eV": "The substrate's conduction edge less the Fermi level.", "hole_barrier_eV": "The Fermi level less the substrate's valence edge.", "work_of_separation_J_per_m2": "The energy to part the interface into two relaxed slabs, with the film still strained.", "shortest_distance_across_A": "The shortest distance between an atom of the substrate and one of the film.", "interface_dipole_eV": "How far joining raises the film's levels against the substrate's, from where a common vacuum level puts them."}, "search": ["the learned potential PET-MAD, with D3's dispersion, relaxed 32 placings, and has a work of separation of 0.86 J/m² for this one", "La₄Ti₃O₁₂ ends, before relaxing and in one cell of its face, in La, O₃ at 0.3 Å, Ti at 1.1 Å, LaO₃ at 2.4 Å", "MoO₂ ends, before relaxing and in one cell of its face, in O, Mo at 1.1 Å, O at 2.1 Å, O at 2.5 Å"], "other_endings": [], "bonding": "shortest distance across 2.64 Å (O–La, the film's atom first); contacts within 1.17 times their covalent radii and 0.7 Å of both atoms' shortest: O–La 7.5 per nm² at 2.64–2.89 Å", "structure": {"cell_A": [[5.55, 0.0, 0.0], [-2.775, 4.806, 0.0], [0.0, 0.0, 51.84]], "symbols": "La O O O Ti La O O O Ti O O O La Ti O O O La La O O O Ti La O O O Ti O O O La Ti O O O La La O O O Ti La O O O Ti O O O La Ti O O O La O Mo O O Mo O O Mo O O Mo O O Mo O O Mo O O Mo O O Mo O O Mo O O Mo O", "substrate_atoms": 57, "positions_from_the_learned_potential_A": [[-0.0, 3.21, 6.58], [3.93, 0.42, 6.61], [1.17, 1.2, 6.61], [3.22, 3.19, 6.61], [2.77, 1.6, 7.39], [5.55, 0.0, 8.52], [1.53, 2.73, 8.73], [-1.19, 2.11, 8.73], [-0.36, 4.77, 8.72], [0.0, 3.2, 9.87], [-1.54, 3.71, 10.92], [1.22, 4.29, 10.91], [0.34, 1.61, 10.92], [2.77, 1.6, 11.02], [2.77, 4.81, 12.2], [4.31, 1.14, 13.02], [1.6, 0.5, 13.02], [2.41, 3.17, 13.02], [0.0, 3.2, 13.32], [2.77, 1.6, 15.02], [-1.54, 3.67, 15.32], [1.17, 4.3, 15.32], [0.37, 1.64, 15.32], [0.0, 0.0, 16.14], [-0.0, 3.2, 17.32], [4.32, 1.08, 17.44], [1.55, 0.52, 17.44], [2.45, 3.2, 17.44], [2.77, 1.6, 18.52], [1.23, 2.12, 19.59], [4.0, 2.68, 19.59], [3.1, 0.0, 19.59], [0.0, 0.0, 19.71], [-0.0, 3.2, 20.9], [-1.24, 4.34, 21.71], [1.6, 3.71, 21.71], [-0.37, 1.57, 21.71], [2.77, 1.6, 22.01], [-2.77, 4.81, 23.71], [1.24, 2.07, 24.01], [3.95, 2.7, 24.01], [3.14, 0.04, 24.01], [0.0, 3.2, 24.83], [2.78, 1.61, 26.03], [-1.23, 4.33, 26.07], [1.58, 3.73, 26.05], [-0.33, 1.62, 26.1], [2.77, 4.8, 27.19], [3.96, 0.47, 28.22], [1.17, 1.08, 28.29], [3.12, 3.19, 28.21], [-0.0, 3.2, 28.53], [2.78, 1.6, 29.59], [1.64, 2.82, 30.37], [-1.15, 2.0, 30.32], [2.33, 0.04, 30.44], [0.02, 0.01, 30.67], [4.42, 0.46, 45.26], [2.48, 4.15, 43.95], [-1.4, 3.51, 43.07], [1.32, 3.48, 42.67], [-0.26, 4.17, 41.52], [-0.48, 2.44, 40.52], [3.69, 0.04, 40.18], [2.5, 4.16, 39.1], [-1.43, 3.46, 38.05], [1.38, 3.49, 37.7], [-0.2, 4.04, 36.66], [-0.59, 2.43, 35.52], [3.66, 0.01, 35.08], [2.62, 4.13, 34.31], [3.36, 3.18, 32.82], [3.04, 2.87, 45.26], [3.87, 1.74, 43.95], [-0.01, 1.11, 43.07], [2.71, 1.07, 42.67], [1.12, 1.76, 41.52], [0.9, 0.04, 40.52], [2.3, 2.44, 40.18], [3.88, 1.76, 39.1], [-0.1, 1.09, 38.05], [2.66, 1.07, 37.6], [1.0, 1.86, 36.67], [0.96, 0.02, 35.62], [2.11, 2.39, 35.06], [3.8, 1.88, 34.19], [5.05, 0.81, 33.07]], "relaxed_positions_A": [[0.0, 3.21, 6.58], [3.93, 0.42, 6.61], [1.17, 1.2, 6.61], [3.22, 3.19, 6.61], [2.77, 1.6, 7.39], [5.55, 0.0, 8.52], [1.53, 2.73, 8.73], [-1.19, 2.11, 8.73], [-0.36, 4.77, 8.72], [0.0, 3.2, 9.87], [-1.54, 3.71, 10.92], [1.22, 4.29, 10.91], [0.34, 1.61, 10.92], [2.77, 1.6, 11.02], [2.77, 4.81, 12.2], [4.31, 1.14, 13.02], [1.6, 0.5, 13.02], [2.41, 3.17, 13.02], [0.0, 3.2, 13.32], [2.77, 1.6, 15.02], [-1.54, 3.67, 15.32], [1.17, 4.3, 15.32], [0.37, 1.64, 15.32], [0.0, 0.0, 16.14], [0.0, 3.2, 17.32], [4.32, 1.08, 17.44], [1.55, 0.52, 17.44], [2.45, 3.2, 17.44], [2.77, 1.6, 18.52], [1.23, 2.12, 19.59], [4.0, 2.68, 19.59], [3.1, 0.0, 19.59], [0.0, 0.0, 19.71], [0.0, 3.2, 20.9], [-1.24, 4.34, 21.71], [1.6, 3.71, 21.71], [-0.37, 1.57, 21.71], [2.77, 1.6, 22.01], [-2.77, 4.81, 23.71], [1.24, 2.07, 24.01], [3.95, 2.7, 24.01], [3.14, 0.04, 24.01], [0.0, 3.2, 24.83], [2.78, 1.6, 26.02], [-1.22, 4.3, 26.12], [1.57, 3.74, 26.1], [-0.31, 1.62, 26.15], [2.78, 4.8, 27.18], [4.0, 0.47, 28.29], [1.19, 1.05, 28.33], [3.11, 3.2, 28.26], [0.01, 3.19, 28.49], [2.79, 1.59, 29.62], [1.64, 2.78, 30.42], [-1.15, 2.04, 30.35], [2.37, 0.04, 30.49], [0.03, -0.01, 30.53], [4.32, 0.55, 45.2], [2.38, 4.24, 43.9], [-1.5, 3.6, 43.01], [1.22, 3.57, 42.62], [-0.36, 4.26, 41.47], [-0.58, 2.53, 40.46], [3.59, 0.13, 40.13], [2.4, 4.25, 39.04], [-1.51, 3.56, 38.01], [1.29, 3.61, 37.61], [-0.33, 4.1, 36.6], [-0.76, 2.43, 35.51], [3.39, -0.02, 34.9], [2.42, 4.26, 34.29], [3.36, 3.29, 32.93], [2.94, 2.96, 45.2], [3.77, 1.83, 43.9], [-0.11, 1.2, 43.01], [2.61, 1.17, 42.62], [1.03, 1.86, 41.47], [0.81, 0.13, 40.46], [2.2, 2.53, 40.13], [3.79, 1.85, 39.04], [-0.16, 1.21, 38.01], [2.58, 1.15, 37.51], [0.9, 1.96, 36.6], [0.78, 0.11, 35.61], [1.95, 2.44, 34.88], [3.71, 1.82, 34.16], [4.84, 0.79, 32.94]], "largest_force_eV_per_A": 0.064}, "run_times": ["structure search with the learned potential PET-MAD and D3 (87 atoms): 158 s on 16 vCPUs (AMD EPYC).", "r²SCAN+rVV10 potentials and edges of a bulk crystal in our DFT code (19 atoms): 8 s on 16 vCPUs (AMD EPYC).", "HSE06 band edges of a bulk crystal in our DFT code (19 atoms): 15 s on 60 vCPUs (AMD EPYC).", "r²SCAN+rVV10 relaxation of a slab in our DFT code, 3 runs (30 to 87 atoms): 97 to 792 s each on 16 vCPUs (AMD EPYC, Intel Xeon).", "r²SCAN+rVV10 single point of a slab in our DFT code, 3 runs (30 to 87 atoms): 55 to 225 s each on 16 vCPUs (AMD EPYC, Intel Xeon)."]}